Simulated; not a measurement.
{"series": "Ordered monolayers: R = ethyl; bare monoclinic HfO₂(-111); 2.29 molecules per nm²", "what_changes": "the head", "about": "These values are gathered from the members' own records, and the series may have further members that aren't given here. A pair of members is compared in the methods that have both. The methods disagree on it if two put it in opposite orders, each by more than any stated margin, and it's otherwise too close to tell if one is within that margin. Signs are counted likewise. A percentage is null where the mean size is within the margin. Agreement between methods doesn't show that they're right.", "quantities": [{"quantity": "the energy of the equation, per molecule, in eV", "methods_and_checks": ["Plane-wave PAW DFT in VASP 6.6.1, at 0 K with no vibrations. rev-vdW-DF2 relaxed the structures, and r²SCAN+rVV10, optB88-vdW and BEEF-vdW are single points on those. These calculations missed our marks against measured monolayers, as their changes of work function are off by 69 to 87%, mostly too negative, and their energies are unchecked. A second, harder search of 55 random layers found a packing over 0.1 eV lower for 3 of them, by up to 0.3 eV (16%). It moved their changes of work function, which depend strongly on the packing, by about 0.14 eV (12%) on average, and by up to 1.6 eV."], "members": [{"member": "R–COOH → RCOO* + H*", "rev-vdW-DF2": -2.66, "r²SCAN+rVV10": -2.96, "optB88-vdW": -2.81, "BEEF-vdW": -2.25}, {"member": "R–PO(OH)₂ → RPO₃H* + H*", "note": "Protons moved as it relaxed. In each cell the molecules have given 2 to the face, where by the equation they give 1. The values are of the relaxed structure.", "rev-vdW-DF2": -3.75, "r²SCAN+rVV10": -4.19, "optB88-vdW": -3.9, "BEEF-vdW": -3.1}, {"member": "R–SH → RS* + H*", "rev-vdW-DF2": -1.61, "r²SCAN+rVV10": -1.88, "optB88-vdW": -1.69, "BEEF-vdW": -1.11}], "agreement": {"margin": 0.1, "all methods": {"on_each_member's_sign": {"agree": 3, "disagree": 0}, "on_each_pair's_order": {"agree": 3, "disagree": 0}}, "r²SCAN+rVV10 against rev-vdW-DF2": {"on_each_member's_sign": {"agree": 3, "disagree": 0}, "on_each_pair's_order": {"agree": 3, "disagree": 0}, "mean_difference": -0.337, "mean_absolute_difference_as_percent_of_the_mean_size": 12.6, "mean_absolute_difference_in_changes_between_members_as_percent_of_their_mean_size": 7.9}, "optB88-vdW against rev-vdW-DF2": {"on_each_member's_sign": {"agree": 3, "disagree": 0}, "on_each_pair's_order": {"agree": 3, "disagree": 0}, "mean_difference": -0.127, "mean_absolute_difference_as_percent_of_the_mean_size": 4.7, "mean_absolute_difference_in_changes_between_members_as_percent_of_their_mean_size": 3.3}, "BEEF-vdW against rev-vdW-DF2": {"on_each_member's_sign": {"agree": 3, "disagree": 0}, "on_each_pair's_order": {"agree": 3, "disagree": 0}, "mean_difference": 0.52, "mean_absolute_difference_as_percent_of_the_mean_size": 19.5, "mean_absolute_difference_in_changes_between_members_as_percent_of_their_mean_size": 11.2}}}, {"quantity": "the change of work function, in eV", "methods_and_checks": ["Plane-wave PAW DFT in VASP 6.6.1, at 0 K with no vibrations. rev-vdW-DF2 relaxed the structures, and r²SCAN+rVV10, optB88-vdW and BEEF-vdW are single points on those. These calculations missed our marks against measured monolayers, as their changes of work function are off by 69 to 87%, mostly too negative, and their energies are unchecked. A second, harder search of 55 random layers found a packing over 0.1 eV lower for 3 of them, by up to 0.3 eV (16%). It moved their changes of work function, which depend strongly on the packing, by about 0.14 eV (12%) on average, and by up to 1.6 eV."], "members": [{"member": "R–COOH → RCOO* + H*", "rev-vdW-DF2": -1.42, "r²SCAN+rVV10": -1.43, "optB88-vdW": -1.42, "BEEF-vdW": -1.33}, {"member": "R–PO(OH)₂ → RPO₃H* + H*", "note": "Protons moved as it relaxed. In each cell the molecules have given 2 to the face, where by the equation they give 1. The values are of the relaxed structure.", "rev-vdW-DF2": -1.42, "r²SCAN+rVV10": -1.37, "optB88-vdW": -1.41, "BEEF-vdW": -1.29}, {"member": "R–SH → RS* + H*", "rev-vdW-DF2": -0.8, "r²SCAN+rVV10": -0.76, "optB88-vdW": -0.79, "BEEF-vdW": -0.71}], "agreement": {"margin": 0.3, "all methods": {"on_each_member's_sign": {"agree": 3, "disagree": 0}, "on_each_pair's_order": {"agree": 2, "disagree": 0, "too_close_to_tell": 1}}, "r²SCAN+rVV10 against rev-vdW-DF2": {"on_each_member's_sign": {"agree": 3, "disagree": 0}, "on_each_pair's_order": {"agree": 2, "disagree": 0, "too_close_to_tell": 1}, "mean_difference": 0.0267, "mean_absolute_difference_as_percent_of_the_mean_size": 2.7, "mean_absolute_difference_in_changes_between_members_as_percent_of_their_mean_size": 9.7}, "optB88-vdW against rev-vdW-DF2": {"on_each_member's_sign": {"agree": 3, "disagree": 0}, "on_each_pair's_order": {"agree": 2, "disagree": 0, "too_close_to_tell": 1}, "mean_difference": 0.00667, "mean_absolute_difference_as_percent_of_the_mean_size": 0.5, "mean_absolute_difference_in_changes_between_members_as_percent_of_their_mean_size": 1.6}, "BEEF-vdW against rev-vdW-DF2": {"on_each_member's_sign": {"agree": 3, "disagree": 0}, "on_each_pair's_order": {"agree": 2, "disagree": 0, "too_close_to_tell": 1}, "mean_difference": 0.103, "mean_absolute_difference_as_percent_of_the_mean_size": 8.5, "mean_absolute_difference_in_changes_between_members_as_percent_of_their_mean_size": 6.5}}}]}